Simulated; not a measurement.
{"formula": "ZrTi2Sn", "space_group": "Cmcm", "property": "magnetic ordering temperature, exchange couplings and magnons", "method": {"name": "r²SCAN linear response, with a classical Monte Carlo", "program": "The DFT code and UppASD 6.0.2"}, "notes": ["The spins are turned slightly, with all the electrons free to relax, and the energy is mapped on E = −Σ J e·e over pairs of unit vectors, so a positive J favours parallel spins.", "The response is on a k-mesh of 288 points, with 172 empty bands and a smearing of 0.1 eV.", "The Curie–Weiss temperature is much rougher than an ordering temperature, and can have the wrong sign where couplings compete.", "A coupling's neighbours are the number of such pairs that an atom of its first site has, on average.", "An element's sites are numbered as they come in the structure.", "The values leave out spin–orbit coupling."], "caution": "Some of these results are doubtful; see the notes after them.", "structure": {"cell": {"a": 3.995, "b": 20.075, "c": 4.014}, "sites": [["Zr", "4c", 0, 0.1964, 0.25], ["Ti", "4c", 0, 0.5505, 0.25], ["Ti", "4c", 0, 0.9494, 0.25], ["Sn", "4c", 0, 0.3436, 0.25]], "relaxed_in": "r²SCAN", "starting_structure": "a guess, made by putting other elements into another crystal's structure, and relaxing or resizing it with learned potentials"}, "values": {"neel_temperature_K": 41, "mean_field_temperature_K": 134, "curie_weiss_temperature_K": -122, "model_keeps_the_order": true, "magnon_bandwidth_meV": 172, "fastest_magnon_speed_km_per_s": 63, "mean_spins_within_spheres_μB": {"Ti1": 0.4}, "chief_couplings": [{"pair": "Ti1–Ti1", "distance_Å": 2.85, "neighbours": 2, "spins": "opposed", "J_meV": -17.5}, {"pair": "Ti1–Ti1", "distance_Å": 4.0, "neighbours": 2, "spins": "opposed", "J_meV": 2.4}, {"pair": "Ti1–Ti1", "distance_Å": 4.01, "neighbours": 2, "spins": "parallel", "J_meV": -3.1}, {"pair": "Ti1–Ti1", "distance_Å": 4.91, "neighbours": 4, "spins": "parallel", "J_meV": 1.3}, {"pair": "Ti1–Ti1", "distance_Å": 5.66, "neighbours": 4, "spins": "opposed", "J_meV": -1.1}, {"pair": "Ti1–Ti1", "distance_Å": 7.5, "neighbours": 4, "spins": "parallel", "J_meV": 0.5}, {"pair": "Ti1–Ti1", "distance_Å": 10.21, "neighbours": 4, "spins": "opposed", "J_meV": 0.22}, {"pair": "Ti1–Ti1", "distance_Å": 10.21, "neighbours": 8, "spins": "half opposed", "J_meV": -0.01}]}, "ground_state": {"method": "r²SCAN", "program": "dft", "energy_above_hull_meV_per_atom": 0, "magnetic_order": "antiferromagnetic", "kind_of_order_is_decided_in_this_method": false}, "notes_on_the_results": {"notes": ["With all its spins parallel, the crystal lies 2.4 meV per spin above this order in r²SCAN, which is far less than in the model. So its spins don't follow the model, and none of these values can be relied on.", "In this calculation it is a metal.", "All of one atom's couplings add up to: Ti1 +34.6 meV. In such a sum each counts as positive where it favours this order. The model fades them out between 7 and 14 Å, and each sum is of the faded ones, though the chief couplings are given whole. In the model, parallel spins lie 33 meV per spin above this order, with the structure held.", "In the model this order is stable against every small turn, so no spiral, canting or other order lies lower.", "In one direction its order has next to no stiffness, since its layers or chains are hardly coupled or since couplings cancel, and a lone layer or chain of such spins never quite orders. So the Monte Carlo's figure is only an estimate: the temperature at which the order spreads across the finite sample that was simulated, or across one of its layers. Whether and where the real crystal orders would depend on its anisotropy and on quantum fluctuations, which are left out.", "The magnons are from linear spin-wave theory without anisotropy. The long waves' speed in the slowest direction couldn't be settled. The higher magnons would be broadened by the electrons' spin flips. The model holds these small moments at a fixed size, so its magnons may be far off.", "Moments this small change their size as they turn, which the model leaves out, so the temperatures may be wrong by a factor of two or more.", "The remaining notes are on the crystal's structure and ground state.", "The magnetic order is undecided, since the lowest states are too close to rank with confidence. Only some starts reach its moments, and DFT often gives such a metal moments that the real one lacks, so this one's may not be real."]}, "run_times": {"this_property": ["r²SCAN single point (16 atoms, 48 k-points, spin-polarised, light settings): 22 s on 4 vCPUs (AMD EPYC).", "r²SCAN single point with exchange couplings (16 atoms, 288 k-points, spin-polarised): 73 min on 16 vCPUs (AMD EPYC).", "UppASD, classical Heisenberg Monte Carlo temperature scan with the model's ground state and spin waves (4 spins and 284 couplings per cell, supercells of some thousands of spins): 32 s on 16 vCPUs (AMD EPYC).", "Together these used 20 vCPU-hours."]}}